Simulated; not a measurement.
{"property": "local vibrational modes of a defect", "host": "wurtzite GaN", "formula": "GaN", "defect": "Fe on a site of Ga paired with P on a site of N", "symbol": "Fe_Ga–P_N", "charge": "0", "space_group_of_the_host": "P6_3mc", "series": ["Local modes of P on a site of N paired with another defect, in wurtzite GaN", "Local modes of Fe_Ga–P_N in wurtzite GaN, by charge", "Local modes of Fe_Ga–P_N(0) across hosts"], "method": "Every value is calculated by DFT, and not measured, in the plane-wave PAW program VASP 6.6.1, and is in the meta-GGA r²SCAN unless it's under another method's name. The cell has 72 sites, on the lattice of r²SCAN in our DFT code, with one mean-value k-point, a cutoff of 500 eV and the PAW files Fe_pv, Ga_d_GW, N_GW_new and P_GW. Each run began with a rough one in PBEsol. The form and spin that it starts from were the lowest at this charge in HSE06, in a search of many sites, shapes and spins in our DFT code, on an earlier build, in which this charge is stable for some Fermi levels. That leaves out states whose carrier spreads into the host's bands. Such a search misses a lower form in about 4% of cases. r²SCAN relaxed that start, and moved the light atom (P#1) by ±0.02 Å along three axes. The other force constants began as the perfect supercell's in r²SCAN, with guessed springs for new bonds. Those that a local mode needs were then calculated, by further moves along it, until at least 95% of it lay along calculated moves. That analysis is by our own code. To compare methods, the screened hybrid HSE06 and the GGAs PBEsol and RPBE were each set to relax the defect in that cell, and to move it there along the highest of those modes, up to three (only the highest of a degenerate set), allowing for a small change in their shape. All keep that one lattice. Each method's own would change its values. There is no dispersion term, spin–orbit coupling, temperature or zero-point expansion of the lattice.", "lab_check": "For modes of heavier atoms, r²SCAN passed a check against 45 measured lines in semiconductors, with none in an oxide. It found no mode for one. Its harmonic values of the rest were 2.0% off on average and 9% at worst, and its changes between defects in one host were 8% off, with the right sign in 269 of the 270 that were over 3%. HSE06 was about 2% off, and PBEsol and RPBE 3 to 4% too low. Over both H and heavier atoms, 45 isotope shifts were 4.6% off. Most of the measured lines were read in abstracts, reviews and tables, and no mode in a gap of the host's bands was among them.", "known_error": "In 95 defects in oxides, nitrides and other crystals with wide gaps, a cell of about twice this size changed local modes by 0.5% on average and 2.6% at most, but for one that relaxed otherwise. A 2×2×2 k-mesh changed those of about 120 defects by 0.2% on average and 3% at most. Harder PAW files at 950 eV changed 115 defects' modes by 0.5% on average and 7% at most. Moving every atom changed three defects' by at most 0.2%. A mode near a band's edge can count as local in one cell and not in another, and one can be missed if it's weakly localised, above all in a gap, or if it lies mostly on a displaced neighbour. Under 1,000 cm⁻¹ HSE06's values, which come from its forces, are now and then rough. ", "definitions": "A local mode here lies outside the perfect crystal's phonon bands (over 1% above their top, or in a gap and 2.5% clear of them), and has at least 30% of its kinetic energy on the light atoms and their neighbours. The defect's other atoms may have modes of their own, which are given apart, and only where they were calculated and lie over 2% above the bands. The point group is that of the atoms within about 3 Å of the defect, to 0.05 Å. Modes that it makes degenerate are given as one, at their mean, since the cell's shape and its k-points can split them, and can lower the point group too. Wavenumbers are harmonic unless they're called anharmonic, and are for each element's commonest isotope. Whether a mode shows in infrared absorption or Raman scattering isn't calculated. A light atom's force constants and own wavenumbers are with every other atom held, along its three principal axes, and aren't lines of a spectrum. Its quartiles are those of the wavenumbers among which its kinetic energy along that axis is shared once all atoms move. Inside the host's bands these are rough, since they rest mostly on the perfect crystal's force constants, and are no sharp lines. A small v is a vacancy.", "structure_in_r²SCAN": {"shape": "One P lies on a 4-fold site of N, with 3 Ga at 2.21 Å and 1 Fe at 2.22 Å. One Fe lies 0.37 Å from a 4-fold site of Ga, with 3 N at 1.94 to 1.95 Å and 1 P at 2.22 Å. Those two atoms are 2.22 Å apart.", "point_group": "C3v", "atoms_Å": {"P#1": "0.000 0.000 0.000", "Ga#2": "-1.784 -1.016 0.817", "Ga#3": "1.783 -1.021 0.816", "Ga#4": "0.004 2.055 0.815", "Fe#5": "0.005 0.000 -2.220"}, "largest_force_left_eV/Å": 0.007}, "electrons_in_r²SCAN": {"net_spin_μB": 5, "moments_in_the_atoms'_spheres_μB": {"P#1": 0.12, "Fe#5": 3.74}, "least_gap_within_one_spin_at_the_k_point_eV": 2.17, "energies_of_other_net_spins_above_it_unrelaxed_eV": {"3 μB": 0.57, "7 μB": 3.56}}, "top_of_the_host's_phonon_bands_in_r²SCAN": "742 cm⁻¹, from the force constants of a perfect cell of 156 sites. Those lack the long-range field of the longest longitudinal optical waves, which may lie higher, or in a gap. Without that field a gap among the optical bands can also close, and a mode in it then isn't listed.", "local_modes": [{"r²SCAN_wavenumber_cm⁻¹": 460, "degeneracy": 2, "split_in_this_cell_into_cm⁻¹": [461, 459], "lies": "in the gap between the host's phonon bands, from 342 to 538 cm⁻¹", "shares_of_its_kinetic_energy": {"P#1": 0.74, "Ga#4": 0.08, "Ga#2": 0.08, "Ga#3": 0.08}, "by_method_cm⁻¹": {"r²SCAN": 461, "HSE06": 462, "PBEsol": 438, "RPBE": 449}, "methods'_range_as_%_of_their_mean": 5.2}, {"r²SCAN_wavenumber_cm⁻¹": 445, "degeneracy": 1, "lies": "in the gap between the host's phonon bands, from 342 to 538 cm⁻¹", "motion": "It mainly stretches Fe#5–P#1.", "shares_of_its_kinetic_energy": {"P#1": 0.72, "Fe#5": 0.15, "Ga#3": 0.03, "Ga#2": 0.03, "Ga#4": 0.02}, "moves_for_a_longest_of_1": {"P#1": "0.02 -0.02 1.00", "Ga#2": "0.09 0.05 -0.07", "Ga#3": "-0.10 0.06 -0.07", "Ga#4": "0.00 -0.11 -0.06", "Fe#5": "0.00 0.00 -0.34"}, "changes_of_bonds_with_those_moves": {"P#1–Ga#2": -0.48, "P#1–Ga#4": -0.47, "P#1–Ga#3": -0.53, "P#1–Fe#5": 1.34}, "direction_of_P#1's_move": "2° from the c axis", "by_method_cm⁻¹": {"r²SCAN": 445, "HSE06": 448, "PBEsol": 428, "RPBE": 437}, "methods'_range_as_%_of_their_mean": 4.5}], "light_atoms_in_r²SCAN": [{"atom": "P#1", "neighbours_Å": {"Ga#2": 2.21, "Ga#4": 2.211, "Ga#3": 2.211, "Fe#5": 2.22}, "principal_axes": [{"axis": "-0.87 -0.50 0.01", "force_constant_eV/Å²": 20.0, "own_wavenumber_cm⁻¹": 419, "quartiles_cm⁻¹": [460, 460, 460]}, {"axis": "-0.50 0.87 0.05", "force_constant_eV/Å²": 19.8, "own_wavenumber_cm⁻¹": 417, "quartiles_cm⁻¹": [460, 460, 460]}, {"axis": "0.03 -0.04 1.00", "force_constant_eV/Å²": 19.0, "own_wavenumber_cm⁻¹": 409, "quartiles_cm⁻¹": [450, 450, 450]}]}], "bonds_by_method_Å": {"mean from P#1 to Ga#2, Ga#4 and Ga#3": {"r²SCAN": 2.211, "HSE06": 2.213, "PBEsol": 2.221, "RPBE": 2.217}}, "host_crystal": {"primitive_cell_Å": ["3.1839 0.0000 0.0000", "-1.5920 2.7574 0.0000", "0.0000 0.0000 5.1846"], "supercell_matrices": {"72 sites": [[-2, 1, 1], [2, -1, 1], [3, 3, 1]]}}, "run_times": ["r²SCAN relaxation, force constants and local modes, in VASP, in the small cell (72 atoms): 3,042 s on 16 vCPUs (AMD EPYC).", "HSE06 relaxation and displacements, in VASP, in the small cell (72 atoms): 10,488 s on 32 vCPUs (AMD EPYC).", "PBEsol relaxation and displacements, in VASP, in the small cell (72 atoms): 1,886 s on 16 vCPUs (AMD EPYC).", "RPBE relaxation and displacements, in VASP, in the small cell (72 atoms): 593 s on 16 vCPUs (Intel Xeon).", "r²SCAN single point at another spin, in VASP, in the small cell, 2 runs (72 atoms): 272 to 417 s each on 16 vCPUs (AMD EPYC)."]}